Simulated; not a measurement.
{"series": "Clusters of 3 atoms on bare wurtzite ZnO(10-10)", "what_changes": "the metal", "about": "These values are gathered from the members' own records, and the series may have further members that aren't given here. A pair of members is compared in the methods that have both. The methods disagree on it if two put it in opposite orders, each by more than any stated margin, and it's otherwise too close to tell if one is within that margin. Signs are counted likewise. A percentage is null where the mean size is within the margin. Agreement between methods doesn't show that they're right.", "quantities": [{"quantity": "heaped less flat, for the whole cluster (positive if flat is lower), in eV", "methods_and_checks": ["Slab DFT in our DFT code, on the lowest flat and heaped clusters that a search with learned potentials and DFT found. Each semilocal method relaxed those, and any hybrid's or VASP's values are single points. A positive binding is a gain. One that breaks or much stretches a bond of the slab counts as reacted, and is used only where no other was found, or where most clusters react. A cluster is heaped if an atom sits on top of others, or stands over 1.2 Å above one and clearly further from the slab, so an upright one counts. Any other is called flat, and can be tilted, puckered or even three-dimensional. Either may be a saddle. This method missed our own marks against measurements. In r²SCAN+rVV10, dimers' binding on metals had a median error of 47% (0.09 eV; always guessing the measured median gives 34%), too strong in 6 of 14, with the right sign in 10 of 11 changes over 0.1 eV. Lone atoms' binding, nearly all on metals, had a median error of 26% (0.53 eV; always guessing the measured median gives 15%), too strong in 21 of 26, with the right sign in 48 of 62 changes over 0.1 eV. Whether the flat cluster of six is the lower gave the observed wetting in 50 of 59 pairs, and wrongly said 'wets' in 9 and 'does not wet' in 0, while guessing that metals alone are wetted gets 50. No nitride, silica or passivated face was among these. The search can miss a form's lowest cluster, and the slab, its mesh or a sheet's cell can be too small. A search of twice the effort from another seed, on 25 random pairs whose surface mostly stays intact, ended over 0.1 eV lower for 8 of 129 structures and as much higher for 1 (by at most 1.2 eV, or 11% of that one's binding against free atoms). It found 6 forms that the first hadn't, and missed 3. With a denser mesh (and a metal one layer thicker) or a wider sheet, the binding per atom of 12 clusters of four against free atoms moved by at most 0.09 eV (2%). Heaped less flat moved by at most 0.11 eV (10% of its mean size), but for one case whose new search missed the lowest heap, by 2.0 eV."], "members": [{"member": "Ag", "r²SCAN+rVV10": 0.42, "PBEsol": 0.26, "rev-vdW-DF2": 0.24}, {"member": "Au", "note": "Its flat form's atoms differ in height by 1.0 Å, so that form isn't a level layer.", "r²SCAN+rVV10": 0.27, "PBEsol": 0.05, "rev-vdW-DF2": 0.15}, {"member": "Bi", "r²SCAN+rVV10": 0.9, "PBEsol": 0.95, "rev-vdW-DF2": 0.94}, {"member": "Co", "note": "A reacted structure lies 0.5 eV lower in r²SCAN+rVV10. In PBEsol and rev-vdW-DF2 its lone adatom is another, from a wider search. Its own record lists doubts.", "r²SCAN+rVV10": 0.95, "PBEsol": 1.1}, {"member": "Cu", "r²SCAN+rVV10": 0.7, "PBEsol": 0.45, "rev-vdW-DF2": 0.38}, {"member": "Fe", "note": "A reacted structure lies 0.5 eV lower in r²SCAN+rVV10. In PBEsol and rev-vdW-DF2 its lone adatom is another, from a wider search. Its own record lists doubts.", "r²SCAN+rVV10": 0.85, "PBEsol": 1.04, "rev-vdW-DF2": 0.9}, {"member": "In", "note": "Its own record lists doubts.", "r²SCAN+rVV10": 0.95}, {"member": "Mg", "note": "A reacted structure lies 1.4 eV lower in r²SCAN+rVV10. Its own record lists doubts.", "r²SCAN+rVV10": 0.47, "PBEsol": 0.47, "rev-vdW-DF2": 0.49}, {"member": "Mn", "note": "A reacted structure lies 0.4 eV lower in r²SCAN+rVV10. Its own record lists doubts.", "r²SCAN+rVV10": 0.37, "PBEsol": -0.08, "rev-vdW-DF2": 0.1}, {"member": "Nb", "note": "Its flat form's atoms differ in height by 1.1 Å, so that form isn't a level layer. A reacted structure lies 2.6 eV lower in r²SCAN+rVV10. Its own record lists doubts.", "r²SCAN+rVV10": 1.08, "PBEsol": -0.49}, {"member": "Ni", "note": "A reacted structure lies 0.4 eV lower in r²SCAN+rVV10. Its own record lists doubts.", "r²SCAN+rVV10": 1.2, "rev-vdW-DF2": 1.04}, {"member": "Pd", "note": "Its own record lists doubts.", "r²SCAN+rVV10": 1.24, "PBEsol": 1.07, "rev-vdW-DF2": 1.02}, {"member": "Pt", "note": "Its flat form's atoms differ in height by 0.9 Å, so that form isn't a level layer. Its own record lists doubts.", "r²SCAN+rVV10": 0.58, "PBEsol": 0.62, "rev-vdW-DF2": 0.53}, {"member": "Re", "note": "A reacted structure lies 2.9 eV lower in r²SCAN+rVV10. Its own record lists doubts.", "r²SCAN+rVV10": 0.19, "PBEsol": -0.15, "rev-vdW-DF2": -0.17}, {"member": "Rh", "note": "Its own record lists doubts.", "r²SCAN+rVV10": 1.09, "PBEsol": 0.95, "rev-vdW-DF2": 0.88}, {"member": "Ru", "note": "Its flat form's atoms differ in height by 1.0 Å, so that form isn't a level layer. In PBEsol its lone adatom is another, from a wider search. Its own record lists doubts.", "r²SCAN+rVV10": 0.79, "PBEsol": 0.77, "rev-vdW-DF2": 0.71}, {"member": "Sb", "r²SCAN+rVV10": 0.91, "PBEsol": 0.96, "rev-vdW-DF2": 0.94}, {"member": "Sn", "note": "Its own record lists doubts.", "r²SCAN+rVV10": 1.43, "PBEsol": 1.44, "rev-vdW-DF2": 1.48}, {"member": "W", "note": "A reacted structure lies 3.3 eV lower in r²SCAN+rVV10. Its own record lists doubts.", "r²SCAN+rVV10": 0.49, "PBEsol": -0.14, "rev-vdW-DF2": 0.01}, {"member": "Zn", "note": "Its flat form's atoms differ in height by 1.1 Å, so that form isn't a level layer.", "r²SCAN+rVV10": 0.19, "PBEsol": 0.1}], "agreement": {"margin": 0.05, "all methods": {"on_each_member's_sign": {"agree": 14, "disagree": 4, "too_close_to_tell": 1}, "on_each_pair's_order": {"agree": 126, "disagree": 27, "too_close_to_tell": 15}}, "PBEsol against r²SCAN+rVV10": {"on_each_member's_sign": {"agree": 13, "disagree": 4, "too_close_to_tell": 1}, "on_each_pair's_order": {"agree": 113, "disagree": 24, "too_close_to_tell": 16}, "mean_difference": -0.197, "mean_absolute_difference_as_percent_of_the_mean_size": 35.1, "mean_absolute_difference_in_changes_between_members_as_percent_of_their_mean_size": 87.7}, "rev-vdW-DF2 against r²SCAN+rVV10": {"on_each_member's_sign": {"agree": 14, "disagree": 1, "too_close_to_tell": 1}, "on_each_pair's_order": {"agree": 103, "disagree": 7, "too_close_to_tell": 10}, "mean_difference": -0.141, "mean_absolute_difference_as_percent_of_the_mean_size": 22.2, "mean_absolute_difference_in_changes_between_members_as_percent_of_their_mean_size": 43.4}}}, {"quantity": "binding per atom, against lone adatoms, in eV", "methods_and_checks": ["Slab DFT in our DFT code, on the lowest flat and heaped clusters that a search with learned potentials and DFT found. Each semilocal method relaxed those, and any hybrid's or VASP's values are single points. A positive binding is a gain. One that breaks or much stretches a bond of the slab counts as reacted, and is used only where no other was found, or where most clusters react. A cluster is heaped if an atom sits on top of others, or stands over 1.2 Å above one and clearly further from the slab, so an upright one counts. Any other is called flat, and can be tilted, puckered or even three-dimensional. Either may be a saddle. This method missed our own marks against measurements. In r²SCAN+rVV10, dimers' binding on metals had a median error of 47% (0.09 eV; always guessing the measured median gives 34%), too strong in 6 of 14, with the right sign in 10 of 11 changes over 0.1 eV. Lone atoms' binding, nearly all on metals, had a median error of 26% (0.53 eV; always guessing the measured median gives 15%), too strong in 21 of 26, with the right sign in 48 of 62 changes over 0.1 eV. Whether the flat cluster of six is the lower gave the observed wetting in 50 of 59 pairs, and wrongly said 'wets' in 9 and 'does not wet' in 0, while guessing that metals alone are wetted gets 50. No nitride, silica or passivated face was among these. The search can miss a form's lowest cluster, and the slab, its mesh or a sheet's cell can be too small. A search of twice the effort from another seed, on 25 random pairs whose surface mostly stays intact, ended over 0.1 eV lower for 8 of 129 structures and as much higher for 1 (by at most 1.2 eV, or 11% of that one's binding against free atoms). It found 6 forms that the first hadn't, and missed 3. With a denser mesh (and a metal one layer thicker) or a wider sheet, the binding per atom of 12 clusters of four against free atoms moved by at most 0.09 eV (2%). Heaped less flat moved by at most 0.11 eV (10% of its mean size), but for one case whose new search missed the lowest heap, by 2.0 eV."], "members": [{"member": "Ag", "r²SCAN+rVV10": 0.73, "PBEsol": 0.81, "rev-vdW-DF2": 0.67}, {"member": "Au", "note": "Its flat form's atoms differ in height by 1.0 Å, so that form isn't a level layer.", "r²SCAN+rVV10": 0.76, "PBEsol": 0.83, "rev-vdW-DF2": 0.73}, {"member": "Bi", "r²SCAN+rVV10": 0.75, "PBEsol": 0.91, "rev-vdW-DF2": 0.79}, {"member": "Co", "note": "A reacted structure lies 0.5 eV lower in r²SCAN+rVV10. In PBEsol and rev-vdW-DF2 its lone adatom is another, from a wider search. Its own record lists doubts.", "r²SCAN+rVV10": 0.59, "PBEsol": 0.7, "rev-vdW-DF2": 0.74}, {"member": "Cu", "r²SCAN+rVV10": 0.71, "PBEsol": 0.81, "rev-vdW-DF2": 0.67}, {"member": "Fe", "note": "A reacted structure lies 0.5 eV lower in r²SCAN+rVV10. In PBEsol and rev-vdW-DF2 its lone adatom is another, from a wider search. Its own record lists doubts.", "r²SCAN+rVV10": 0.41, "PBEsol": 0.6, "rev-vdW-DF2": 0.6}, {"member": "In", "note": "Its own record lists doubts.", "r²SCAN+rVV10": 0.02}, {"member": "Ir", "note": "Its flat form's atoms differ in height by 1.0 Å, so that form isn't a level layer. A reacted structure lies 1.2 eV lower in r²SCAN+rVV10. Its own record lists doubts.", "r²SCAN+rVV10": 1.85, "rev-vdW-DF2": 1.87}, {"member": "Mg", "note": "A reacted structure lies 1.4 eV lower in r²SCAN+rVV10. Its own record lists doubts.", "r²SCAN+rVV10": -0.1, "PBEsol": -0.1, "rev-vdW-DF2": -0.2}, {"member": "Mn", "note": "A reacted structure lies 0.4 eV lower in r²SCAN+rVV10. Its own record lists doubts.", "r²SCAN+rVV10": 0.14, "PBEsol": 0.1, "rev-vdW-DF2": 0.0}, {"member": "Nb", "note": "Its flat form's atoms differ in height by 1.1 Å, so that form isn't a level layer. A reacted structure lies 2.6 eV lower in r²SCAN+rVV10. Its own record lists doubts.", "r²SCAN+rVV10": 1.33, "PBEsol": 1.8, "rev-vdW-DF2": 1.41}, {"member": "Ni", "note": "A reacted structure lies 0.4 eV lower in r²SCAN+rVV10. Its own record lists doubts.", "r²SCAN+rVV10": 0.66, "PBEsol": 0.82, "rev-vdW-DF2": 0.78}, {"member": "Pd", "note": "Its own record lists doubts.", "r²SCAN+rVV10": 0.66, "PBEsol": 0.71, "rev-vdW-DF2": 0.57}, {"member": "Pt", "note": "Its flat form's atoms differ in height by 0.9 Å, so that form isn't a level layer. Its own record lists doubts.", "r²SCAN+rVV10": 1.08, "PBEsol": 1.21, "rev-vdW-DF2": 1.03}, {"member": "Re", "note": "A reacted structure lies 2.9 eV lower in r²SCAN+rVV10. Its own record lists doubts.", "r²SCAN+rVV10": 2.11, "PBEsol": 2.94, "rev-vdW-DF2": 2.69}, {"member": "Rh", "note": "Its own record lists doubts.", "r²SCAN+rVV10": 1.17, "PBEsol": 1.35, "rev-vdW-DF2": 1.22}, {"member": "Ru", "note": "Its flat form's atoms differ in height by 1.0 Å, so that form isn't a level layer. In PBEsol its lone adatom is another, from a wider search. Its own record lists doubts.", "r²SCAN+rVV10": 1.48, "PBEsol": 1.92, "rev-vdW-DF2": 1.77}, {"member": "Sb", "r²SCAN+rVV10": 0.83, "PBEsol": 0.97, "rev-vdW-DF2": 0.83}, {"member": "Sn", "note": "Its own record lists doubts.", "r²SCAN+rVV10": 0.81, "PBEsol": 0.78, "rev-vdW-DF2": 0.64}, {"member": "Ta", "note": "The surface reacts, and a lower structure may well have been missed.", "r²SCAN+rVV10": 0.09, "PBEsol": 0.05, "rev-vdW-DF2": 0.02}, {"member": "Ti", "note": "In PBEsol its lone adatom is another, from a wider search. In HSE06+D3(BJ) a structure is from another search. The surface reacts, and a lower structure may well have been missed.", "r²SCAN+rVV10": 0.05, "PBEsol": -0.33, "rev-vdW-DF2": -0.22}, {"member": "W", "note": "A reacted structure lies 3.3 eV lower in r²SCAN+rVV10. Its own record lists doubts.", "r²SCAN+rVV10": 2.11, "PBEsol": 2.82, "rev-vdW-DF2": 2.52}, {"member": "Zn", "note": "Its flat form's atoms differ in height by 1.1 Å, so that form isn't a level layer.", "r²SCAN+rVV10": -0.05, "PBEsol": -0.02, "rev-vdW-DF2": -0.07}], "agreement": {"margin": 0.04, "all methods": {"on_each_member's_sign": {"agree": 18, "disagree": 1, "too_close_to_tell": 3}, "on_each_pair's_order": {"agree": 200, "disagree": 12, "too_close_to_tell": 19}}, "rev-vdW-DF2 against r²SCAN+rVV10": {"on_each_member's_sign": {"agree": 19, "disagree": 1, "too_close_to_tell": 2}, "on_each_pair's_order": {"agree": 201, "disagree": 11, "too_close_to_tell": 19}, "mean_difference": 0.0405, "mean_absolute_difference_as_percent_of_the_mean_size": 16.1, "mean_absolute_difference_in_changes_between_members_as_percent_of_their_mean_size": 28.5}, "PBEsol against r²SCAN+rVV10": {"on_each_member's_sign": {"agree": 19, "disagree": 1, "too_close_to_tell": 1}, "on_each_pair's_order": {"agree": 189, "disagree": 4, "too_close_to_tell": 17}, "mean_difference": 0.16, "mean_absolute_difference_as_percent_of_the_mean_size": 26.1, "mean_absolute_difference_in_changes_between_members_as_percent_of_their_mean_size": 39.8}}}, {"quantity": "energy per atom over the bulk metal, in eV", "methods_and_checks": ["Slab DFT in our DFT code, on the lowest flat and heaped clusters that a search with learned potentials and DFT found. Each semilocal method relaxed those, and any hybrid's or VASP's values are single points. A positive binding is a gain. One that breaks or much stretches a bond of the slab counts as reacted, and is used only where no other was found, or where most clusters react. A cluster is heaped if an atom sits on top of others, or stands over 1.2 Å above one and clearly further from the slab, so an upright one counts. Any other is called flat, and can be tilted, puckered or even three-dimensional. Either may be a saddle. This method missed our own marks against measurements. In r²SCAN+rVV10, dimers' binding on metals had a median error of 47% (0.09 eV; always guessing the measured median gives 34%), too strong in 6 of 14, with the right sign in 10 of 11 changes over 0.1 eV. Lone atoms' binding, nearly all on metals, had a median error of 26% (0.53 eV; always guessing the measured median gives 15%), too strong in 21 of 26, with the right sign in 48 of 62 changes over 0.1 eV. Whether the flat cluster of six is the lower gave the observed wetting in 50 of 59 pairs, and wrongly said 'wets' in 9 and 'does not wet' in 0, while guessing that metals alone are wetted gets 50. No nitride, silica or passivated face was among these. The search can miss a form's lowest cluster, and the slab, its mesh or a sheet's cell can be too small. A search of twice the effort from another seed, on 25 random pairs whose surface mostly stays intact, ended over 0.1 eV lower for 8 of 129 structures and as much higher for 1 (by at most 1.2 eV, or 11% of that one's binding against free atoms). It found 6 forms that the first hadn't, and missed 3. With a denser mesh (and a metal one layer thicker) or a wider sheet, the binding per atom of 12 clusters of four against free atoms moved by at most 0.09 eV (2%). Heaped less flat moved by at most 0.11 eV (10% of its mean size), but for one case whose new search missed the lowest heap, by 2.0 eV."], "members": [{"member": "Ag", "r²SCAN+rVV10": 1.09, "PBEsol": 1.09, "rev-vdW-DF2": 0.95}, {"member": "Au", "note": "Its flat form's atoms differ in height by 1.0 Å, so that form isn't a level layer.", "r²SCAN+rVV10": 1.29, "PBEsol": 1.37, "rev-vdW-DF2": 1.16}, {"member": "Co", "note": "A reacted structure lies 0.5 eV lower in r²SCAN+rVV10. In PBEsol and rev-vdW-DF2 its lone adatom is another, from a wider search. Its own record lists doubts.", "r²SCAN+rVV10": 1.83, "PBEsol": 2.08, "rev-vdW-DF2": 1.85}, {"member": "Cu", "r²SCAN+rVV10": 1.32, "PBEsol": 1.34, "rev-vdW-DF2": 1.14}, {"member": "Fe", "note": "A reacted structure lies 0.5 eV lower in r²SCAN+rVV10. In PBEsol and rev-vdW-DF2 its lone adatom is another, from a wider search. Its own record lists doubts.", "r²SCAN+rVV10": 1.84, "PBEsol": 2.03, "rev-vdW-DF2": 1.8}, {"member": "Ir", "note": "Its flat form's atoms differ in height by 1.0 Å, so that form isn't a level layer. A reacted structure lies 1.2 eV lower in r²SCAN+rVV10. Its own record lists doubts.", "r²SCAN+rVV10": 2.97, "rev-vdW-DF2": 2.98}, {"member": "Mg", "note": "A reacted structure lies 1.4 eV lower in r²SCAN+rVV10. Its own record lists doubts.", "r²SCAN+rVV10": -0.13, "PBEsol": -0.15, "rev-vdW-DF2": -0.39}, {"member": "Nb", "note": "Its flat form's atoms differ in height by 1.1 Å, so that form isn't a level layer. A reacted structure lies 2.6 eV lower in r²SCAN+rVV10. Its own record lists doubts.", "r²SCAN+rVV10": 2.01, "PBEsol": 1.98, "rev-vdW-DF2": 1.92}, {"member": "Ni", "note": "A reacted structure lies 0.4 eV lower in r²SCAN+rVV10. Its own record lists doubts.", "r²SCAN+rVV10": 1.63, "PBEsol": 1.79, "rev-vdW-DF2": 1.57}, {"member": "Pd", "note": "Its own record lists doubts.", "r²SCAN+rVV10": 1.55, "PBEsol": 1.67, "rev-vdW-DF2": 1.49}, {"member": "Pt", "note": "Its flat form's atoms differ in height by 0.9 Å, so that form isn't a level layer. Its own record lists doubts.", "r²SCAN+rVV10": 1.94, "PBEsol": 2.04, "rev-vdW-DF2": 1.85}, {"member": "Re", "note": "A reacted structure lies 2.9 eV lower in r²SCAN+rVV10. Its own record lists doubts.", "r²SCAN+rVV10": 3.69, "PBEsol": 3.8, "rev-vdW-DF2": 3.51}, {"member": "Rh", "note": "Its own record lists doubts.", "r²SCAN+rVV10": 2.28, "PBEsol": 2.57, "rev-vdW-DF2": 2.35}, {"member": "Ru", "note": "Its flat form's atoms differ in height by 1.0 Å, so that form isn't a level layer. In PBEsol its lone adatom is another, from a wider search. Its own record lists doubts.", "r²SCAN+rVV10": 2.84, "PBEsol": 3.27, "rev-vdW-DF2": 3.01}, {"member": "Ta", "note": "The surface reacts, and a lower structure may well have been missed.", "r²SCAN+rVV10": -0.44, "PBEsol": -0.57, "rev-vdW-DF2": -1.02}, {"member": "Ti", "note": "In PBEsol its lone adatom is another, from a wider search. In HSE06+D3(BJ) a structure is from another search. The surface reacts, and a lower structure may well have been missed.", "r²SCAN+rVV10": -2.39, "PBEsol": -2.43, "rev-vdW-DF2": -2.73}, {"member": "W", "note": "A reacted structure lies 3.3 eV lower in r²SCAN+rVV10. Its own record lists doubts.", "r²SCAN+rVV10": 3.51, "PBEsol": 3.46, "rev-vdW-DF2": 3.23}, {"member": "Zn", "note": "Its flat form's atoms differ in height by 1.1 Å, so that form isn't a level layer.", "r²SCAN+rVV10": 0.65, "PBEsol": 0.69, "rev-vdW-DF2": 0.39}], "agreement": {"margin": 0.04, "all methods": {"on_each_member's_sign": {"agree": 18, "disagree": 0}, "on_each_pair's_order": {"agree": 145, "disagree": 3, "too_close_to_tell": 5}}, "rev-vdW-DF2 against r²SCAN+rVV10": {"on_each_member's_sign": {"agree": 18, "disagree": 0}, "on_each_pair's_order": {"agree": 149, "disagree": 0, "too_close_to_tell": 4}, "mean_difference": -0.134, "mean_absolute_difference_as_percent_of_the_mean_size": 8.9, "mean_absolute_difference_in_changes_between_members_as_percent_of_their_mean_size": 11.9}, "PBEsol against r²SCAN+rVV10": {"on_each_member's_sign": {"agree": 17, "disagree": 0}, "on_each_pair's_order": {"agree": 129, "disagree": 3, "too_close_to_tell": 4}, "mean_difference": 0.0894, "mean_absolute_difference_as_percent_of_the_mean_size": 6.8, "mean_absolute_difference_in_changes_between_members_as_percent_of_their_mean_size": 10.1}}}]}